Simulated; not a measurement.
{"property": "local vibrational modes of a defect", "host": "bixbyite In₂O₃", "formula": "In2O3", "defect": "Mg on a site of In paired with Si on a site of In", "symbol": "Mg_In–Si_In", "charge": "0", "space_group_of_the_host": "Ia-3", "series": ["Local modes of Si on a site of In paired with another defect, in bixbyite In₂O₃", "Local modes of Mg_In–Si_In in bixbyite In₂O₃, by charge", "Local modes of Mg_In–Si_In(0) across hosts"], "method": "Every value is calculated by DFT, and not measured, in the plane-wave PAW program VASP 6.6.1, and is in the meta-GGA r²SCAN unless it's under another method's name. The cell has 80 sites, on the lattice of r²SCAN in our DFT code, with one mean-value k-point, a cutoff of 500 eV and the PAW files In_d, Mg, O_GW_new and Si. Each run began with a rough one in PBEsol. The form and spin that it starts from were the lowest at this charge in HSE06, in a search of many sites, shapes and spins in our DFT code, on an earlier build, in which this charge is stable for some Fermi levels. That leaves out states whose carrier spreads into the host's bands. Such a search misses a lower form in about 4% of cases. r²SCAN relaxed that start, and moved each light atom (Si#1 and Mg#2) by ±0.02 Å along three axes. The other force constants began as the perfect supercell's in r²SCAN, with guessed springs for new bonds. Those that a local mode needs were then calculated, by further moves along it, until at least 95% of it lay along calculated moves. That analysis is by our own code. To compare methods, the screened hybrid HSE06 and the GGAs PBEsol and RPBE were each set to relax the defect in that cell, and to move it there along the highest of those modes, up to three (only the highest of a degenerate set), allowing for a small change in their shape. All keep that one lattice. Each method's own would change its values. There is no dispersion term, spin–orbit coupling, temperature or zero-point expansion of the lattice.", "lab_check": "For modes of heavier atoms, r²SCAN passed a check against 45 measured lines in semiconductors, with none in an oxide. It found no mode for one. Its harmonic values of the rest were 2.0% off on average and 9% at worst, and its changes between defects in one host were 8% off, with the right sign in 269 of the 270 that were over 3%. HSE06 was about 2% off, and PBEsol and RPBE 3 to 4% too low. Over both H and heavier atoms, 45 isotope shifts were 4.6% off. Most of the measured lines were read in abstracts, reviews and tables, and no mode in a gap of the host's bands was among them.", "known_error": "In 95 defects in oxides, nitrides and other crystals with wide gaps, a cell of about twice this size changed local modes by 0.5% on average and 2.6% at most, but for one that relaxed otherwise. A 2×2×2 k-mesh changed those of about 120 defects by 0.2% on average and 3% at most. Harder PAW files at 950 eV changed 115 defects' modes by 0.5% on average and 7% at most. Moving every atom changed three defects' by at most 0.2%. A mode near a band's edge can count as local in one cell and not in another, and one can be missed if it's weakly localised, above all in a gap, or if it lies mostly on a displaced neighbour. Under 1,000 cm⁻¹ HSE06's values, which come from its forces, are now and then rough. ", "definitions": "A local mode here lies outside the perfect crystal's phonon bands (over 1% above their top, or in a gap and 2.5% clear of them), and has at least 30% of its kinetic energy on the light atoms and their neighbours. The defect's other atoms may have modes of their own, which are given apart, and only where they were calculated and lie over 2% above the bands. The point group is that of the atoms within about 3 Å of the defect, to 0.05 Å. Modes that it makes degenerate are given as one, at their mean, since the cell's shape and its k-points can split them, and can lower the point group too. Wavenumbers are harmonic unless they're called anharmonic, and are for each element's commonest isotope. Whether a mode shows in infrared absorption or Raman scattering isn't calculated. A light atom's force constants and own wavenumbers are with every other atom held, along its three principal axes, and aren't lines of a spectrum. Its quartiles are those of the wavenumbers among which its kinetic energy along that axis is shared once all atoms move. Inside the host's bands these are rough, since they rest mostly on the perfect crystal's force constants, and are no sharp lines. A small v is a vacancy.", "notes": ["The perfect host's force constants were calculated with the PAW file In_d_GW in place of In_d.", "In the search r²SCAN preferred a somewhat different structure, so in r²SCAN this one may be metastable.", "The partly guessed force constants suggest a further mode above the host's bands, on the defect's other atoms. It wasn't calculated, and may be false."], "structure_in_r²SCAN": {"shape": "One Si lies 0.30 Å from a 6-fold site of In, with 4 O at 1.67 to 1.70 Å. One Mg lies on a 6-fold site of In, with 5 O at 2.06 to 2.15 Å. Those two atoms are 3.95 Å apart.", "point_group": "C1", "atoms_Å": {"Si#1": "0.000 0.000 0.000", "Mg#2": "-0.147 2.990 -2.583", "O#3": "0.822 0.966 -1.084", "O#4": "-1.086 -0.881 -0.955", "O#5": "-1.080 0.895 0.950", "O#6": "0.763 -1.031 1.117", "O#7": "-1.113 1.405 -3.478", "O#8": "-1.624 3.685 -1.239", "O#9": "-1.265 4.145 -3.973", "O#10": "1.459 3.605 -3.862", "O#11": "1.103 3.997 -1.157", "O#12": "1.640 -1.649 -1.409", "O#13": "1.501 -3.547 3.797", "O#14": "3.419 -1.367 3.831"}, "largest_force_left_eV/Å": 0.009}, "electrons_in_r²SCAN": {"net_spin_μB": 0, "least_gap_within_one_spin_at_the_k_point_eV": 2.28, "energies_of_other_net_spins_above_it_unrelaxed_eV": {"2 μB": 2.38}}, "top_of_the_host's_phonon_bands_in_r²SCAN": "628 cm⁻¹, from the force constants of a perfect cell of 160 sites. Those lack the long-range field of the longest longitudinal optical waves, which may lie higher, or in a gap. Without that field a gap among the optical bands can also close, and a mode in it then isn't listed.", "local_modes": [{"r²SCAN_wavenumber_cm⁻¹": 798, "degeneracy": 1, "lies": "27% above the host's phonon bands", "motion": "It mainly stretches O#3–Si#1.", "shares_of_its_kinetic_energy": {"Si#1": 0.47, "O#3": 0.34, "O#5": 0.07, "O#6": 0.04}, "moves_for_a_longest_of_1": {"Si#1": "-0.42 -0.40 0.66", "Mg#2": "-0.04 0.04 -0.03", "O#3": "0.51 0.58 -0.63", "O#4": "0.06 0.07 0.01", "O#5": "0.30 -0.20 -0.27", "O#6": "-0.09 0.25 -0.25", "O#7": "0.05 0.02 0.04", "O#11": "0.04 -0.11 -0.01", "O#12": "-0.02 0.11 -0.11"}, "changes_of_bonds_with_those_moves": {"Si#1–O#3": 1.87, "Si#1–O#4": -0.19, "Si#1–O#5": -0.88, "Si#1–O#6": -0.85}, "direction_of_Si#1's_move": "13° from a ⟨111⟩ direction", "isotopes_in_r²SCAN": [{"change": "³⁰Si in place of ²⁸Si at Si#1", "wavenumber_cm⁻¹": 785, "shift_cm⁻¹": -12.5}, {"change": "¹⁸O in place of ¹⁶O at O#3", "wavenumber_cm⁻¹": 785, "shift_cm⁻¹": -12.4}], "by_method_cm⁻¹": {"r²SCAN": 798, "HSE06": 813, "PBEsol": 753, "RPBE": 751}, "methods'_range_as_%_of_their_mean": 8.0}, {"r²SCAN_wavenumber_cm⁻¹": 768, "degeneracy": 1, "lies": "22% above the host's phonon bands", "motion": "It mainly stretches O#4–Si#1.", "shares_of_its_kinetic_energy": {"O#4": 0.53, "Si#1": 0.2, "O#5": 0.17, "O#3": 0.04}, "moves_for_a_longest_of_1": {"Si#1": "0.39 -0.01 0.26", "O#3": "0.16 0.17 -0.17", "O#4": "-0.62 -0.55 -0.55", "O#5": "-0.35 0.33 0.31", "O#12": "-0.03 -0.01 -0.11"}, "changes_of_bonds_with_those_moves": {"Si#1–O#3": 0.27, "Si#1–O#4": 1.39, "Si#1–O#5": 0.68, "Si#1–O#6": -0.4}, "direction_of_Si#1's_move": "12° from a ⟨110⟩ direction", "isotopes_in_r²SCAN": [{"change": "³⁰Si in place of ²⁸Si at Si#1", "wavenumber_cm⁻¹": 763, "shift_cm⁻¹": -4.8}, {"change": "¹⁸O in place of ¹⁶O at O#4", "wavenumber_cm⁻¹": 754, "shift_cm⁻¹": -14.1}], "by_method_cm⁻¹": {"r²SCAN": 768, "HSE06": 773, "PBEsol": 721, "RPBE": 733}, "methods'_range_as_%_of_their_mean": 7.0}, {"r²SCAN_wavenumber_cm⁻¹": 745, "degeneracy": 1, "lies": "19% above the host's phonon bands", "shares_of_its_kinetic_energy": {"O#5": 0.42, "Si#1": 0.32, "O#4": 0.12, "O#3": 0.05}, "moves_for_a_longest_of_1": {"Si#1": "0.02 -0.59 -0.29", "O#3": "0.17 0.23 -0.19", "O#4": "0.34 0.31 0.26", "O#5": "-0.61 0.58 0.54", "O#6": "0.03 0.04 0.00", "O#7": "0.03 0.05 -0.02", "O#8": "-0.01 -0.06 0.06", "O#12": "0.08 0.00 -0.01"}, "changes_of_bonds_with_those_moves": {"Si#1–O#3": 0.49, "Si#1–O#4": -0.99, "Si#1–O#5": 1.49, "Si#1–O#6": -0.19}, "direction_of_Si#1's_move": "19° from a ⟨110⟩ direction", "isotopes_in_r²SCAN": [{"change": "³⁰Si in place of ²⁸Si at Si#1", "wavenumber_cm⁻¹": 737, "shift_cm⁻¹": -7.9}, {"change": "¹⁸O in place of ¹⁶O at O#5", "wavenumber_cm⁻¹": 724, "shift_cm⁻¹": -21.3}], "by_method_cm⁻¹": {"r²SCAN": 745, "HSE06": 752, "PBEsol": 695, "RPBE": 703}, "methods'_range_as_%_of_their_mean": 7.8}, {"r²SCAN_wavenumber_cm⁻¹": 705, "degeneracy": 1, "lies": "12% above the host's phonon bands", "motion": "It mainly stretches O#6–Si#1.", "shares_of_its_kinetic_energy": {"O#6": 0.42, "Si#1": 0.2, "O#3": 0.14, "O#12": 0.09, "O#4": 0.04}, "moves_for_a_longest_of_1": {"Si#1": "-0.44 0.23 -0.17", "O#3": "0.39 0.31 -0.29", "O#4": "-0.16 -0.22 -0.13", "O#5": "-0.06 0.09 0.14", "O#6": "0.50 -0.64 0.58", "O#8": "0.02 0.06 -0.04", "O#12": "0.24 -0.19 0.36", "O#13": "-0.02 0.01 -0.06", "O#14": "-0.02 0.01 -0.06"}, "changes_of_bonds_with_those_moves": {"Si#1–O#3": 0.54, "Si#1–O#5": -0.14, "Si#1–O#6": 1.44}, "isotopes_in_r²SCAN": [{"change": "³⁰Si in place of ²⁸Si at Si#1", "wavenumber_cm⁻¹": 700, "shift_cm⁻¹": -4.8}, {"change": "¹⁸O in place of ¹⁶O at O#6", "wavenumber_cm⁻¹": 691, "shift_cm⁻¹": -14.3}]}, {"r²SCAN_wavenumber_cm⁻¹": 274, "degeneracy": 1, "lies": "in the gap between the host's phonon bands, from 259 to 290 cm⁻¹, but so near them that the longest longitudinal optical waves, which the cell lacks, may reach it", "motion": "It's mostly a motion of other atoms, with under a tenth of its kinetic energy on Si#1 and Mg#2.", "shares_of_its_kinetic_energy": {"O#13": 0.26, "O#14": 0.09, "Mg#2": 0.06, "O#10": 0.05, "O#6": 0.04, "O#3": 0.04, "O#4": 0.04, "O#5": 0.03, "O#11": 0.03}, "moves_for_a_longest_of_1": {"Si#1": "0.03 0.01 0.12", "Mg#2": "0.22 -0.31 0.12", "O#3": "0.30 0.00 0.26", "O#4": "-0.08 0.38 -0.05", "O#5": "0.22 0.07 0.26", "O#6": "-0.22 -0.33 -0.07", "O#7": "0.15 -0.12 0.09", "O#8": "0.08 -0.05 -0.01", "O#9": "0.03 -0.04 0.00", "O#10": "0.01 -0.32 0.27", "O#11": "0.12 0.14 0.27", "O#12": "0.04 -0.03 -0.04", "O#13": "-0.44 -0.67 0.60", "O#14": "-0.36 -0.30 -0.35"}, "changes_of_bonds_with_those_moves": {"Mg#2–O#8": 0.1, "Mg#2–O#9": 0.32, "Mg#2–O#10": -0.25, "Mg#2–O#11": 0.25}, "isotopes_in_r²SCAN": [{"change": "²⁶Mg in place of ²⁴Mg at Mg#2", "wavenumber_cm⁻¹": 274, "shift_cm⁻¹": -0.6}, {"change": "¹⁸O in place of ¹⁶O at O#13", "wavenumber_cm⁻¹": 268, "shift_cm⁻¹": -6.5}]}, {"r²SCAN_wavenumber_cm⁻¹": 273, "degeneracy": 1, "lies": "in the gap between the host's phonon bands, from 259 to 290 cm⁻¹, but so near them that the longest longitudinal optical waves, which the cell lacks, may reach it", "shares_of_its_kinetic_energy": {"Mg#2": 0.13, "O#11": 0.1, "O#3": 0.08, "O#13": 0.06, "O#5": 0.06, "O#6": 0.05, "O#10": 0.04, "O#9": 0.04, "O#4": 0.03, "O#8": 0.02, "O#7": 0.02}, "moves_for_a_longest_of_1": {"Si#1": "0.05 0.06 0.13", "Mg#2": "-0.04 -0.73 0.57", "O#3": "0.76 -0.38 0.19", "O#4": "-0.19 0.51 0.05", "O#5": "0.34 0.66 -0.10", "O#6": "-0.63 -0.22 0.25", "O#7": "0.25 -0.29 0.23", "O#8": "-0.38 0.21 0.19", "O#9": "0.29 -0.41 0.36", "O#10": "0.43 0.40 -0.25", "O#11": "-0.55 -0.73 -0.42", "O#12": "-0.10 -0.09 0.05", "O#13": "0.22 0.53 -0.50", "O#14": "0.11 0.16 0.11"}, "changes_of_bonds_with_those_moves": {"Mg#2–O#7": -0.33, "Mg#2–O#8": 0.31, "Mg#2–O#9": 0.14, "Mg#2–O#10": 1.16, "Mg#2–O#11": -0.95}, "isotopes_in_r²SCAN": [{"change": "²⁶Mg in place of ²⁴Mg at Mg#2", "wavenumber_cm⁻¹": 271, "shift_cm⁻¹": -1.6}]}], "light_atoms_in_r²SCAN": [{"atom": "Si#1", "neighbours_Å": {"O#3": 1.668, "O#4": 1.694, "O#5": 1.694, "O#6": 1.701}, "principal_axes": [{"axis": "-0.32 -0.53 0.79", "force_constant_eV/Å²": 37.9, "own_wavenumber_cm⁻¹": 607, "quartiles_cm⁻¹": [230, 580, 800]}, {"axis": "-0.94 0.10 -0.32", "force_constant_eV/Å²": 30.4, "own_wavenumber_cm⁻¹": 543, "quartiles_cm⁻¹": [220, 510, 710]}, {"axis": "-0.09 0.84 0.53", "force_constant_eV/Å²": 28.1, "own_wavenumber_cm⁻¹": 522, "quartiles_cm⁻¹": [240, 490, 750]}]}, {"atom": "Mg#2", "neighbours_Å": {"O#7": 2.06, "O#8": 2.114, "O#9": 2.125, "O#10": 2.143, "O#11": 2.148}, "principal_axes": [{"axis": "-0.58 -0.60 -0.56", "force_constant_eV/Å²": 10.1, "own_wavenumber_cm⁻¹": 339, "quartiles_cm⁻¹": [310, 320, 360]}, {"axis": "-0.80 0.27 0.54", "force_constant_eV/Å²": 7.85, "own_wavenumber_cm⁻¹": 298, "quartiles_cm⁻¹": [280, 300, 310]}, {"axis": "0.17 -0.76 0.63", "force_constant_eV/Å²": 5.68, "own_wavenumber_cm⁻¹": 254, "quartiles_cm⁻¹": [170, 240, 270]}]}], "bonds_by_method_Å": {"mean from Si#1 to O#3, O#4, O#5 and O#6": {"r²SCAN": 1.689, "HSE06": 1.685, "PBEsol": 1.712, "RPBE": 1.714}, "mean from Mg#2 to O#7, O#8 and O#9": {"r²SCAN": 2.1, "HSE06": 2.103, "PBEsol": 2.108, "RPBE": 2.109}}, "host_crystal": {"primitive_cell_Å": ["5.0785 5.0785 5.0785", "5.0785 -5.0785 -5.0785", "-5.0785 5.0785 -5.0785"], "supercell_matrices": {"80 sites": [[1, 0, 1], [0, 1, 1], [-1, -1, 0]]}}, "run_times": ["r²SCAN relaxation, force constants and local modes, in VASP, in the small cell (80 atoms): 10,789 s on 16 vCPUs (AMD EPYC).", "HSE06 relaxation and displacements, in VASP, in the small cell (80 atoms): 2,849 s on 32 vCPUs (Intel Xeon).", "PBEsol relaxation and displacements, in VASP, in the small cell (80 atoms): 645 s on 16 vCPUs (AMD EPYC).", "RPBE relaxation and displacements, in VASP, in the small cell (80 atoms): 664 s on 16 vCPUs (AMD EPYC).", "r²SCAN single point at another spin, in VASP, in the small cell (80 atoms): 379 s on 16 vCPUs (AMD EPYC)."]}